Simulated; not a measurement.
{"property": "how strain changes a point defect's energies", "host": "In0.5Ga0.5As ordered in (001) planes", "formula": "InGaAs2", "defect": "C on a site of As", "symbol": "C_As", "method": "Plane-wave PAW DFT, in a supercell of 256 sites with one k-point away from Γ, Gaussian smearing of 0.01 eV and no symmetry, at 0 K and without vibrations, dispersion or spin–orbit coupling. Each charge starts from its own lowest site, structure and spin, which a search of many sites, rebonded shapes and random moves had found in r²SCAN and HSE06, without strain and with an older build. HSE06 relaxed the atoms to 0.005 eV/Å without strain, and to 0.01 at each strain of the series. DD-r²SCAN and r²SCAN each moved the atoms again, without strain. Each method has its own lattice and elastic constants, and its cutoff's middle is 390 eV in HSE06, 450 eV in DD-r²SCAN and 450 eV in r²SCAN. DD-r²SCAN is a dielectric-dependent global hybrid on r²SCAN, whose 8.0% of exact exchange is the inverse of r²SCAN's optical permittivity. Each relaxed cell was searched for lower electronic states. A strained one starts from the unstrained structure and magnetic order, so another form may come lower under strain. Dipoles come from the stress less the perfect supercell's, averaged over the defect's own symmetry. Charged formation energies have Kumagai and Oba's correction, with r²SCAN's static permittivity and its slope in the strain. Their dipoles take the band edge's own slope, in place of the program's estimated offset.", "known_error": "Against measurements, and as a share of their mean size, HSE06 missed the volumes of 12 dopants in Si, Ge, GaAs and diamond by 20% on average, the pressure shifts of 16 levels in Si, Ge, GaAs and InP by 19%, and the traceless dipoles of 6 defects in Si and diamond by 26%, with every clear sign right. Most of those levels' shifts are largely the band's own. No other host was checked, and so no oxide or nitride.", "definitions": "Strain and stress are positive in tension. The conventional cell's a lies along x and its b in the plane of x and y, and tensors are listed as xx, yy, zz, yz, xz and xy. The elastic dipole is minus the formation energy's slope in the strain, with the atoms' chemical potentials fixed. The relaxation volume is that energy's slope in the pressure, where 1 Å³ is 6.24 meV/GPa. It's the crystal's change of volume at a fixed number of sites. An atom's listed neighbours are only its nearest, and may leave out bonds that are over about a tenth longer. This ordered cell's [1 0 0] is zinc blende's [1 1 0]. A charged defect's values depend on where its electrons go, and have the Fermi level tied to the valence band's top unless they name the conduction band. Where a strain splits either edge, dipoles and slopes take its mean, while the series takes the highest valence state and the lowest conduction one. Under biaxial strain the crystal is a film on the named plane with a free face, and under uniaxial stress a bar along the named direction with free sides, both by linear elasticity. Slopes are for the printed orientation under each equivalent plane or direction. The series takes at each sign the one that lowers the energy most, as if the defect could turn. The values hold only for the printed form and its copies under the host's symmetry. Any form on an unlike site or along an unlike bond wasn't strained, though it can lie close in energy and have slopes of the other sign.", "notes": [], "host_crystal": {"space_group": "P-4m2", "a_b_c_Å": {"HSE06": [4.16, 4.16, 5.926], "DD-r²SCAN": [4.144, 4.144, 5.91], "r²SCAN": [4.153, 4.153, 5.922]}, "volume_per_atom_Å3": {"HSE06": 25.64, "DD-r²SCAN": 25.38, "r²SCAN": 25.54}, "bulk_modulus_GPa": {"HSE06": 64, "DD-r²SCAN": 66, "r²SCAN": 64}, "elastic_constants_in_HSE06_GPa": {"C11": 119, "C12": 24, "C13": 47, "C33": 100, "C44": 47, "C66": 25}, "band_gap_eV": {"HSE06": 0.61, "DD-r²SCAN": 0.67, "r²SCAN": 0.3}, "gap_under_pressure_meV_per_GPa": {"HSE06": 103.9, "DD-r²SCAN": 99.5, "r²SCAN": 96.0}, "dipole_to_add_per_unit_charge_for_the_conduction_band_in_HSE06_eV": [5.9, 5.9, 8.3, 0.0, 0.0, 0.0]}, "states": [{"charge": -1, "net_spin_μB": 0, "structure_in_HSE06": {"point_group_within_0.04_Å": "mm2", "in_words": "One C has 2 Ga at 2.04 Å and 2 In at 2.23 Å, and lies on a site of As, which in the perfect crystal has 4 neighbours at a mean 2.56 Å. The host's other largest moves are Ga by 0.44 Å, Ga by 0.44 Å, In by 0.40 Å and In by 0.40 Å.", "nearest_atoms_Å": ["C 0.00 0.00 0.00", "Ga 1.70 0.00 1.13", "Ga -1.70 0.00 1.13", "In 0.00 -1.78 -1.35", "In 0.00 1.78 -1.35"]}, "Bader_charges_and_volumes_in_HSE06": "C -1.43 e and 18.0 Å³; the perfect host's As -0.83 e and 31.3 Å³; the perfect host's Ga +0.83 e and 17.1 Å³; the perfect host's In +0.84 e and 22.9 Å³", "elastic_dipole_eV": {"HSE06": [-13.9, -11.7, -10.3, 0.0, 0.0, 0.0], "DD-r²SCAN": [-14.0, -11.7, -10.4, 0.0, 0.0, 0.0], "r²SCAN": [-13.7, -11.5, -10.2, 0.0, 0.0, 0.0]}, "relaxation_volume_Å3": {"HSE06": -30.1, "DD-r²SCAN": -29.2, "r²SCAN": -29.6}, "relaxation_volume_with_the_Fermi_level_at_the_conduction_band_Å3": {"HSE06": -46.7, "DD-r²SCAN": -45.1, "r²SCAN": -45.0}, "slopes_of_the_formation_energy": {"meV_per_%_of_biaxial_strain": {"(0 0 1)": {"HSE06": 158, "DD-r²SCAN": 157, "r²SCAN": 153}}, "meV_per_%_of_strain_under_uniaxial_stress": {"[1 0 0]": {"HSE06": 89, "DD-r²SCAN": 89, "r²SCAN": 87}, "[0 1 0]": {"HSE06": 66, "DD-r²SCAN": 66, "r²SCAN": 64}}}}], "agreement_of_the_methods": "Each of the defect's volumes and slopes has 3 methods. Of the 5 that aren't close to zero, they agree on every sign, and their range is a median 3% of the largest size.", "series_in_HSE06": {"hydrostatic_pressure": {"volume_change_%": [-1.5, 0.0, 1.5], "pressure_GPa": [1.0, 0.0, -0.92], "band_gap_eV": [0.708, 0.608, 0.509], "charge_-1": {"change_in_formation_energy_meV": [-184, 0, 177], "mean_distance_from_C_to_its_2_nearest_Ga_Å": [2.029, 2.038, 2.047]}}, "biaxial_strain_on_(0 0 1)": {"strain_%": [-2.0, -1.0, 0.0, 1.0, 2.0], "stress_GPa": [-2.12, -1.02, 0.0, 0.96, 1.85], "volume_change_per_unit_strain": 1.05, "band_gap_eV": [0.675, 0.645, 0.608, 0.566, 0.484], "rise_of_the_valence_top_beyond_its_mean_slope_meV": [7, 2, 0, 1, 41], "what_spin–orbit_coupling_would_add_to_that_rise_meV": [1, 0, 0, 0, -10], "charge_-1": {"change_in_formation_energy_meV": [-331, -162, 0, 155, 267], "mean_distance_from_C_to_its_2_nearest_Ga_Å": [2.024, 2.031, 2.038, 2.045, 2.051]}}, "uniaxial_stress_along_[1 0 0]_unless_another_is_named": {"strain_%": [-1.0, 0.0, 1.0], "stress_GPa": [-0.99, 0.0, 0.95], "volume_change_per_unit_strain": 0.52, "band_gap_eV": [0.587, 0.608, 0.552], "rise_of_the_valence_top_beyond_its_mean_slope_meV": [39, 0, 36], "what_spin–orbit_coupling_would_add_to_that_rise_meV": [-29, 0, -25], "charge_-1": {"direction": ["[1 0 0]", null, "[0 1 0]"], "change_in_formation_energy_meV": [-129, 0, 30], "mean_distance_from_C_to_its_2_nearest_Ga_Å": [2.033, 2.038, 2.039]}}}, "run_times": ["HSE06 relaxation and search for lower states of the perfect supercell, in the DFT code (256 atoms): 104 s on one H200.", "HSE06 relaxation and search for lower states, in the DFT code (256 atoms): 103 s on one H200.", "HSE06 relaxations and searches for lower states under strain of the perfect supercell, in the DFT code, 4 runs (256 atoms): 194 to 353 s each on one H200.", "HSE06 relaxations and searches for lower states under strain, in the DFT code (256 atoms): 795 s on one H200.", "DD-r²SCAN relaxation and search for lower states of the perfect supercell, in the DFT code (256 atoms): 133 s on one H200.", "DD-r²SCAN relaxation and search for lower states, in the DFT code (256 atoms): 140 s on one H200.", "r²SCAN relaxation and search for lower states of the perfect supercell, in the DFT code (256 atoms): 312 s on 32 vCPUs (AMD EPYC).", "r²SCAN relaxation and search for lower states, in the DFT code (256 atoms): 286 s on 32 vCPUs (AMD EPYC)."]}